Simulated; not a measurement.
{"reaction": "Si(OCH3)3(CH2CH2CH3) + Si(CH3)(OSiH3)3 → Si(CH3)(OCH3)2(CH2CH2CH3) + Si(OCH3)(OSiH3)3", "site": "Si(CH3)(OSiH3)3 stands for a methyl. The surface is a low-k SiOCH.", "what": "Exchange. It breaks Si–O and Si–C, and makes Si–C and Si–O.", "about": "In area-selective deposition, unwanted growth often starts at a few sites or flaws of the surface that should stay bare. This is one first reaction at such a site, of a precursor, a fragment of one, an inhibitor, a co-reactant or a by-product. The second reactant is a small molecule that stands for one site of a surface, and its other groups only cap the bonds that would go on into the solid. It's free in the gas, so it lacks the solid's stiffness, crowding and neighbouring sites, and a cap that bends round and binds can set a value or a trend. Each molecule is taken as a monomer, though some dimerise, as many of Al's do. The entropies and rates are those of two free molecules, so they don't give a chance of sticking to a surface. The reaction was listed by rule, so the same pair may react faster in another way, and its molecules may never have been made. A complex may be held by a cap, and needn't be the lowest. Formulas show which atoms were joined at the start, and no multiple bonds.", "method": {"program": "PySCF 2.15.1, in Gaussian basis sets with density fitting. Elements beyond Kr have scalar-relativistic core potentials, and lighter ones no relativity.", "search": "The learned potential OrbMol-v2 searched each molecule's shapes, conformers and spins. It sought the path from random guesses with the bonds half made, and by drawing the free molecules together, and followed each saddle down on both sides. Isomers of one complex are taken to interconvert freely.", "structures": "The lowest few forms of each molecule and the lowest path's saddles were relaxed in ωB97X-D3(BJ), in def2-TZVP with def2-SVP on C and H. So were that path's intermediates, and the reactants' complex and the deepest one where the potential binds them by over 34 kJ/mol, in one whole spin. That functional also gave the harmonic vibrations (by finite differences), the dipoles, the Mayer bond orders and the Hirshfeld charges, whose free atoms are spherical, spin-restricted Hartree–Fock ones.", "energies": "Single points on those structures in def2-TZVPD, with no counterpoise correction. ωB97M-V is the main method, and each molecule has the spin that is lowest in it. Open shells are unrestricted, and so is a singlet saddle, pair's complex or molecule with a partly filled d shell, where ωB97X-D3(BJ) finds that lower. Those states were tested for stability only in that functional, from which the others start. The d⁰ molecules of Cr, Ru and Os were tested too, unless a doubt says otherwise, but are taken as open shells only where all four functionals prefer that by 8 kJ/mol or more, since exact exchange favours it. Other singlet molecules are restricted and untested. r²SCAN has no exact exchange, and usually puts barriers too low. Spin–orbit coupling is left out, but for the levels of free O, OH and halogen atoms, which are from separate first-order PBE0 runs in our DFT code.", "thermal_terms": "Ideal gases at 1 bar, of rigid rotors with unscaled harmonic vibrations, each in one conformer. The entropy of modes under about 100 cm⁻¹ is damped by Grimme's formula. All the methods share these terms.", "rates": "Transition-state theory from the free reactants over each saddle, with Eckart's tunnelling. That is in series with their meeting, as hard spheres 5 Å across, and with the products' parting, by detailed balance with such a meeting (or for a single product, with its falling apart at kT/h). They're forward rates, in the limit of high pressure, with any complex in a steady state. An error of 10 kJ/mol changes one eightfold at 300 °C. The shared entropies' error can be tenfold too, and isn't in the spread."}, "known_errors": ["Against measurements on small molecules, ωB97M-V missed three of our five marks. Its reaction enthalpies are off by 7 kJ/mol on average (8%) in 27 cases with no transition metal, which passed, and by 20 (24%) in 14 with one, which missed. Its 16 rates of abstraction are off threefold on average, which passed. Its 12 other rates are off twentyfold, and their changes between like cases by 106%, which missed. The worst are its only two of transition metals: Ti(NMe2)4 with NH3 is ten million times too slow, for no known reason, and Fe(CO)4 with H2, which changes spin, 20,000 times too fast. Its 20 activation energies are off by 7 kJ/mol (42%), which missed. In that order CCSD(T), which lacks that Ti case, is off by 6%, 16%, elevenfold, eightfold and 21%. Four more cases have no calculated rate. Nearly all the rates are of silanes and germanes, and none is of Mo, W, Ru, Rh or Ir, nor of an exchange between centres, a silylation, an addition to an oxo or a transfer of O.", "In 47 random cases with a rate, most of them small, a separate search from other random starts gave one over ten times higher in 1 (2%), by 300,000 times, and over ten times lower in 2.", "DFT refines only the potential's lowest saddle for a stage, unless that fails. ", "No site's model was checked against a measurement on a surface. So a small difference between two sites may be chance."], "molecules": {"Si(OCH3)3(CH2CH2CH3)": {"spin": "singlet", "reacting_bonds": ["Si–O 1.64 Å, order 1.21"], "charges_e": ["Si +0.51"], "dipole_D": 1.36, "symmetry_number": 1}, "Si(CH3)(OSiH3)3": {"spin": "singlet", "reacting_bonds": ["Si–C 1.84 Å, order 1.22"], "charges_e": ["Si +0.57"], "dipole_D": 0.15, "symmetry_number": 3}, "Si(CH3)(OCH3)2(CH2CH2CH3)": {"spin": "singlet", "reacting_bonds": ["Si–C 1.86 Å, order 1.17"], "charges_e": ["Si +0.47"], "dipole_D": 0.37, "symmetry_number": 1}, "Si(OCH3)(OSiH3)3": {"spin": "singlet", "reacting_bonds": ["Si–O 1.62 Å, order 1.24"], "charges_e": ["Si +0.60"], "dipole_D": 1.13, "symmetry_number": 1}}, "reaction_enthalpy_at_298_K_kJ_mol": {"ωB97M-V": 6.1, "PW6B95-D3(BJ)": 9.4, "PBE0-D3(BJ)": 5.7, "r²SCAN-D4": 4.5, "range": "4.9 kJ/mol, of values near zero", "signs": "agree"}, "of_which_zero_point_kJ_mol": -1.6, "reaction_entropy_at_298_K_J_mol_K": 21.9, "ωB97M-V_reaction_free_energy_at_1_bar_kJ_mol": {"100 °C": -1.7, "200 °C": -3.3, "300 °C": -4.9, "400 °C": -6.3}, "paths": [{"whole_spin": "singlet", "tries": 224, "path": "The lowest found. A lower one may exist.", "stages": [{"saddle_between": "the reactants' complex and the products' complex, by descents on the potential, whose saddle is like this one", "imaginary_mode_cm-1": "154i", "enthalpy_over_the_free_reactants_at_298_K_kJ_mol": {"ωB97M-V": 196.5, "PW6B95-D3(BJ)": 190.9, "PBE0-D3(BJ)": 198.3, "r²SCAN-D4": 198.4, "range": "7.5 kJ/mol, 4% of their mean size", "signs": "agree"}, "of_which_zero_point_kJ_mol": 11.8, "entropy_at_298_K_J_mol_K": -268.0, "parting": ["Si–O 1.88 Å, order 0.62", "Si–C 2.12 Å, order 0.55"], "forming": ["Si–C 2.08 Å, order 0.65", "Si–O 1.79 Å, order 0.77"], "other_bonds_between_the_two": ["Si–Si 2.80 Å, order 0.18"], "charge_on_the_first_reactants_atoms_e": 0.09, "structure_Å": "C 0.00 0.00 0.00; H -0.12 -0.53 -0.96; H 0.63 -0.63 0.65; H 0.55 0.94 -0.19; C -1.35 0.28 0.66; H -1.89 -0.67 0.82; H -1.97 0.87 -0.04; C -1.22 1.03 1.99; H -0.53 0.49 2.65; H -0.77 2.02 1.82; Si -2.80 1.28 2.96; O -2.60 1.37 4.62; C -2.02 2.49 5.26; H -2.79 3.21 5.58; H -1.31 3.01 4.60; H -1.48 2.14 6.15; O -3.09 -0.56 3.22; C -2.22 -1.46 3.92; H -2.75 -2.41 4.06; H -1.32 -1.62 3.31; H -1.95 -1.03 4.89; O -3.09 2.90 2.62; C -4.15 3.64 3.18; H -4.67 3.09 3.99; H -4.89 3.90 2.41; H -3.76 4.58 3.62; C -4.55 0.85 1.92; H -3.80 1.01 1.12; H -5.27 1.66 1.90; H -5.04 -0.05 1.48; Si -4.86 -0.54 3.49; O -6.44 0.03 3.41; Si -7.51 0.23 4.64; H -7.70 -1.00 5.44; H -7.06 1.32 5.55; H -8.81 0.62 4.03; O -4.72 -0.53 5.13; Si -4.33 0.19 6.53; H -5.24 -0.38 7.56; H -2.93 -0.11 6.95; H -4.54 1.66 6.51; O -5.07 -2.07 2.90; Si -6.44 -2.77 2.34; H -6.10 -4.17 1.98; H -6.91 -2.07 1.12; H -7.53 -2.78 3.35"}], "lowest_complexes_found": [{"what": "the reactants' complex", "enthalpy_over_the_free_reactants_at_298_K_kJ_mol": {"ωB97M-V": -32.3, "PW6B95-D3(BJ)": -34.3, "PBE0-D3(BJ)": -29.2, "r²SCAN-D4": -27.9, "range": "6.4 kJ/mol, 21% of their mean size", "signs": "agree"}, "entropy_at_298_K_J_mol_K": -196.3, "parting": ["Si–O 1.63 Å, order 1.19", "Si–C 1.84 Å, order 1.24"], "forming": ["Si–C 4.56 Å, order 0.00", "Si–O 3.45 Å, order 0.00"], "charge_on_the_first_reactants_atoms_e": 0.08}]}], "rates": {"°C": [100, 200, 300, 400], "log10_rate_constant_cm3_per_molecule_and_s": {"ωB97M-V": [-47.8, -41.6, -37.5, -34.6], "PW6B95-D3(BJ)": [-47.0, -41.0, -37.0, -34.2], "PBE0-D3(BJ)": [-48.0, -41.8, -37.7, -34.8], "r²SCAN-D4": [-48.0, -41.8, -37.7, -34.8], "range": [1.0, 0.8, 0.7, 0.6]}, "ωB97M-V_log10_chance_per_collision": [-38.1, -32.0, -28.0, -25.1], "ωB97M-V_limited_at_300_°C_by": "a saddle", "ωB97M-V_tunnelling_factor_at_the_highest_saddle": [1.0, 1.0, 1.0, 1.0]}, "run_times": ["search over shapes, conformers and spins, with the learned potential OrbMol-v2, 2 runs (25 to 26 atoms): 73 to 118 s each on 16 vCPUs (AMD EPYC).", "ωB97X-D3(BJ) relaxations and vibrations, and single points in four functionals, in PySCF, 2 runs (25 to 26 atoms): 1,643 to 1,726 s each on 8 vCPUs (AMD EPYC, Intel Xeon).", "search over shapes, conformers and spins, with the learned potential OrbMol-v2, 2 runs (20 to 21 atoms): 102 to 109 s each on 4 vCPUs (AMD EPYC).", "ωB97X-D3(BJ) relaxations and vibrations, and single points in four functionals, in PySCF, 2 runs (20 to 21 atoms): 697 to 1,387 s each on 16 vCPUs (AMD EPYC).", "search for a reaction's path, with the learned potential OrbMol-v2 (46 atoms): 3,402 s on 16 vCPUs (AMD EPYC).", "ωB97X-D3(BJ) saddle search and vibrations, and single points in four functionals, in PySCF (46 atoms): 14,589 s on 32 vCPUs (AMD EPYC).", "ωB97X-D3(BJ) relaxation of a complex, its vibrations, and single points in four functionals, in PySCF (46 atoms): 14,557 s on 32 vCPUs (AMD EPYC).", "search for a reaction's path, with the learned potential OrbMol-v2 (46 atoms): 1,659 s on 32 vCPUs (AMD EPYC)."]}